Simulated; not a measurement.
{"formula": "TlCmTe2", "space_group": "R-3m", "property": "altermagnetism and spin splitting", "method": {"name": "r²SCAN+rVV10", "program": "dft", "known_error": "Its classing of a given order agreed with a second analysis for all 137 antiferromagnets in our tests, so it is as sure as the calculated order and structure."}, "notes": ["These values belong to the calculated collinear order, which may well not be the real one, and another order would have others.", "The values leave out spin–orbit coupling.", "The remaining notes are on the crystal's structure and ground state.", "Nearly all the compounds of Cm from which the hull is built are copies of like elements' compounds, so a missing competing phase is likelier than usual.", "Without spin–orbit coupling, a narrow gap in r²SCAN+rVV10 of a compound of Sb, Te, Hg or Tl can be too wide as well as too narrow.", "With spin–orbit coupling a gap in r²SCAN+rVV10 is usually too narrow, so it needn't be nearer the real one than the gap without.", "r²SCAN+rVV10 can choose the wrong magnetic order, or give one to a crystal that really has none."], "structure": {"cell": {"a": 4.483, "c": 24.256}, "sites": [["Tl", "3a", 0, 0, 0], ["Cm", "3b", 0, 0, 0.5], ["Te", "6c", 0, 0, 0.2397]], "relaxed_in": "r²SCAN+rVV10", "starting_structure": "a guess, made by putting other elements into another crystal's structure, with its cell estimated from like compounds, by learned potentials and a fit to DFT's volumes"}, "values": {"is_altermagnet": false, "largest_spin_moment_within_a_sphere_μB": 6.85}, "ground_state": {"method": "r²SCAN+rVV10", "program": "dft", "energy_above_hull_meV_per_atom": 0, "magnetic_order": "antiferromagnetic"}, "notes_on_the_results": {"notes": ["In the calculated order, spins are opposed in 2/3 of the Cm–Cm pairs at 4.48 Å. The real crystal's pattern can be another.", "It isn't an altermagnet, since a translation takes one spin's atoms to the other's, which makes the two spins' bands the same at every k-point. None of the orders that were searched is one."]}}